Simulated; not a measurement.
{"series": "Wet etching by F⁻ with NH₄⁺, with 3 further water molecules: Si–SiH₃, with H or F on the centre", "what_changes": "the number of F groups on the centre", "about": "These values are gathered from the members' own records, and the series may have further members that aren't given here. A pair of members is compared in the methods that have both. The methods disagree on it if two put it in opposite orders, each by more than any stated margin, and it's otherwise too close to tell if one is within that margin. Signs are counted likewise. A percentage is null where the mean size is within the margin. Agreement between methods doesn't show that they're right.", "quantities": [{"quantity": "the free-energy barrier at 25 °C, in kJ/mol, as the largest rise from the separate reactants, their complex or an intermediate", "methods_and_checks": ["Each cluster is a free molecule, whose name gives the bond that breaks after a dash, or as atoms 1 and 2 of its SMILES, and one step's rate isn't a film's etch rate. The functionals' values are def2-TZVPD single points by PySCF 2.15.1, in SMD water unless another continuum is named, on B3LYP-D4's structures, which a learned potential proposed, and with B3LYP-D4's vibrations. Any CCSD(T) is Psi4 1.11's DLPNO, with MP2's correction to the basis limit and ωB97M-V's solvation. The separate reactants are the cluster alone, and the etchant with its waters, each at 1 mol/L but for water, which is pure. Every method's barrier is along the path whose top is the lowest found by ωB97M-V, though it may start from a minimum beside that path, and every method's highest free energy is on that same path, which needn't be the lowest by the other methods. These calculations missed their check against measurements. ωB97M-V's barriers are 13 kJ/mol (17%) off on average for molecules in water, and order 49 of 53 clearly different pairs rightly, but its differences are about as far off as the measured ones are large. Against films' etch rates it's 27 kJ/mol (30%) off for Si, Ge and their compounds, and 44 (54%) too low for metals' oxides. It orders only 24 of 35 clear pairs of films rightly, and wrongly makes nitride faster than silica in dilute HF, and Ge slower than Si in H₂O₂.", "The etchant's parts start together, and the cost of bringing them together from a dilute bath is left out."], "members": [{"member": "SiH₃–SiH₃", "note": "Associative. Its zero leaves out the coming together of F⁻ and NH₄⁺ from a dilute bath, whose free energy is −6 kJ/mol by ωB97M-V at 1 mol/L, from three waters round each. Its record lists a doubt.", "ωB97M-V": 101.7, "PBE0-D3(BJ)": 112.5, "r²SCAN-D4": 111.7, "LC-ωPBE-D3(BJ)": 127.0, "CCSD(T)": 113.5, "ωB97M-V in C-PCM": 96.5}, {"member": "SiH₂F–SiH₃", "note": "Associative. Its zero leaves out the coming together of F⁻ and NH₄⁺ from a dilute bath, whose free energy is −6 kJ/mol by ωB97M-V at 1 mol/L, from three waters round each.", "ωB97M-V": 73.8, "PBE0-D3(BJ)": 77.8, "r²SCAN-D4": 76.9, "LC-ωPBE-D3(BJ)": 93.8, "CCSD(T)": 84.6, "ωB97M-V in C-PCM": 69.0}, {"member": "SiHF₂–SiH₃", "note": "Associative. Its zero leaves out the coming together of F⁻ and NH₄⁺ from a dilute bath, whose free energy is −6 kJ/mol by ωB97M-V at 1 mol/L, from three waters round each.", "ωB97M-V": 71.5, "PBE0-D3(BJ)": 78.0, "r²SCAN-D4": 69.8, "LC-ωPBE-D3(BJ)": 88.0, "CCSD(T)": 78.7, "ωB97M-V in C-PCM": 76.4}, {"member": "SiF₃–SiH₃", "note": "Associative. Its zero leaves out the coming together of F⁻ and NH₄⁺ from a dilute bath, whose free energy is −6 kJ/mol by ωB97M-V at 1 mol/L, from three waters round each.", "ωB97M-V": 81.6, "PBE0-D3(BJ)": 85.0, "r²SCAN-D4": 76.9, "LC-ωPBE-D3(BJ)": 99.0, "CCSD(T)": 85.4, "ωB97M-V in C-PCM": 85.5}], "agreement": {"margin": 4.0, "all methods": {"on_each_member's_sign": {"agree": 4, "disagree": 0}, "on_each_pair's_order": {"agree": 4, "disagree": 1, "too_close_to_tell": 1}}, "PBE0-D3(BJ) against ωB97M-V": {"on_each_member's_sign": {"agree": 4, "disagree": 0}, "on_each_pair's_order": {"agree": 5, "disagree": 0, "too_close_to_tell": 1}, "mean_difference": 6.18, "mean_absolute_difference_as_percent_of_the_mean_size": 7.5, "mean_absolute_difference_in_changes_between_members_as_percent_of_their_mean_size": 25.1}, "r²SCAN-D4 against ωB97M-V": {"on_each_member's_sign": {"agree": 4, "disagree": 0}, "on_each_pair's_order": {"agree": 4, "disagree": 0, "too_close_to_tell": 2}, "mean_difference": 1.68, "mean_absolute_difference_as_percent_of_the_mean_size": 5.9, "mean_absolute_difference_in_changes_between_members_as_percent_of_their_mean_size": 49.7}, "LC-ωPBE-D3(BJ) against ωB97M-V": {"on_each_member's_sign": {"agree": 4, "disagree": 0}, "on_each_pair's_order": {"agree": 5, "disagree": 0, "too_close_to_tell": 1}, "mean_difference": 19.8, "mean_absolute_difference_as_percent_of_the_mean_size": 24.1, "mean_absolute_difference_in_changes_between_members_as_percent_of_their_mean_size": 29.5}, "CCSD(T) against ωB97M-V": {"on_each_member's_sign": {"agree": 4, "disagree": 0}, "on_each_pair's_order": {"agree": 4, "disagree": 0, "too_close_to_tell": 2}, "mean_difference": 8.4, "mean_absolute_difference_as_percent_of_the_mean_size": 10.2, "mean_absolute_difference_in_changes_between_members_as_percent_of_their_mean_size": 28.0}, "ωB97M-V in C-PCM against ωB97M-V": {"on_each_member's_sign": {"agree": 4, "disagree": 0}, "on_each_pair's_order": {"agree": 5, "disagree": 0, "too_close_to_tell": 1}, "mean_difference": -0.3, "mean_absolute_difference_as_percent_of_the_mean_size": 5.7, "mean_absolute_difference_in_changes_between_members_as_percent_of_their_mean_size": 39.6}}}, {"quantity": "the path's highest free energy above the separate reactants at 25 °C, in kJ/mol", "methods_and_checks": ["Each cluster is a free molecule, whose name gives the bond that breaks after a dash, or as atoms 1 and 2 of its SMILES, and one step's rate isn't a film's etch rate. The functionals' values are def2-TZVPD single points by PySCF 2.15.1, in SMD water unless another continuum is named, on B3LYP-D4's structures, which a learned potential proposed, and with B3LYP-D4's vibrations. Any CCSD(T) is Psi4 1.11's DLPNO, with MP2's correction to the basis limit and ωB97M-V's solvation. The separate reactants are the cluster alone, and the etchant with its waters, each at 1 mol/L but for water, which is pure. Every method's barrier is along the path whose top is the lowest found by ωB97M-V, though it may start from a minimum beside that path, and every method's highest free energy is on that same path, which needn't be the lowest by the other methods. These calculations missed their check against measurements. ωB97M-V's barriers are 13 kJ/mol (17%) off on average for molecules in water, and order 49 of 53 clearly different pairs rightly, but its differences are about as far off as the measured ones are large. Against films' etch rates it's 27 kJ/mol (30%) off for Si, Ge and their compounds, and 44 (54%) too low for metals' oxides. It orders only 24 of 35 clear pairs of films rightly, and wrongly makes nitride faster than silica in dilute HF, and Ge slower than Si in H₂O₂.", "The etchant's parts start together, and the cost of bringing them together from a dilute bath is left out."], "members": [{"member": "SiH₃–SiH₃", "ωB97M-V": 101.7, "PBE0-D3(BJ)": 112.5, "r²SCAN-D4": 111.7, "LC-ωPBE-D3(BJ)": 127.0, "CCSD(T)": 113.5, "ωB97M-V in C-PCM": 96.5}, {"member": "SiH₂F–SiH₃", "ωB97M-V": 73.8, "PBE0-D3(BJ)": 77.8, "r²SCAN-D4": 76.9, "LC-ωPBE-D3(BJ)": 93.8, "CCSD(T)": 84.6, "ωB97M-V in C-PCM": 69.0}, {"member": "SiHF₂–SiH₃", "ωB97M-V": 64.3, "PBE0-D3(BJ)": 74.1, "r²SCAN-D4": 63.6, "LC-ωPBE-D3(BJ)": 86.8, "CCSD(T)": 78.7, "ωB97M-V in C-PCM": 64.7}, {"member": "SiF₃–SiH₃", "ωB97M-V": 65.5, "PBE0-D3(BJ)": 72.0, "r²SCAN-D4": 60.8, "LC-ωPBE-D3(BJ)": 88.1, "CCSD(T)": 77.4, "ωB97M-V in C-PCM": 65.6}], "agreement": {"margin": 4.0, "all methods": {"on_each_member's_sign": {"agree": 4, "disagree": 0}, "on_each_pair's_order": {"agree": 3, "disagree": 0, "too_close_to_tell": 3}}, "PBE0-D3(BJ) against ωB97M-V": {"on_each_member's_sign": {"agree": 4, "disagree": 0}, "on_each_pair's_order": {"agree": 4, "disagree": 0, "too_close_to_tell": 2}, "mean_difference": 7.77, "mean_absolute_difference_as_percent_of_the_mean_size": 10.2, "mean_absolute_difference_in_changes_between_members_as_percent_of_their_mean_size": 19.7}, "r²SCAN-D4 against ωB97M-V": {"on_each_member's_sign": {"agree": 4, "disagree": 0}, "on_each_pair's_order": {"agree": 5, "disagree": 0, "too_close_to_tell": 1}, "mean_difference": 1.93, "mean_absolute_difference_as_percent_of_the_mean_size": 6.1, "mean_absolute_difference_in_changes_between_members_as_percent_of_their_mean_size": 39.8}, "LC-ωPBE-D3(BJ) against ωB97M-V": {"on_each_member's_sign": {"agree": 4, "disagree": 0}, "on_each_pair's_order": {"agree": 5, "disagree": 0, "too_close_to_tell": 1}, "mean_difference": 22.6, "mean_absolute_difference_as_percent_of_the_mean_size": 29.6, "mean_absolute_difference_in_changes_between_members_as_percent_of_their_mean_size": 13.3}, "CCSD(T) against ωB97M-V": {"on_each_member's_sign": {"agree": 4, "disagree": 0}, "on_each_pair's_order": {"agree": 5, "disagree": 0, "too_close_to_tell": 1}, "mean_difference": 12.2, "mean_absolute_difference_as_percent_of_the_mean_size": 16.0, "mean_absolute_difference_in_changes_between_members_as_percent_of_their_mean_size": 9.0}, "ωB97M-V in C-PCM against ωB97M-V": {"on_each_member's_sign": {"agree": 4, "disagree": 0}, "on_each_pair's_order": {"agree": 4, "disagree": 0, "too_close_to_tell": 2}, "mean_difference": -2.38, "mean_absolute_difference_as_percent_of_the_mean_size": 3.4, "mean_absolute_difference_in_changes_between_members_as_percent_of_their_mean_size": 18.0}}}]}